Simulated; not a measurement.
{"series": "Single impacts of Ar at 50 eV on α-Al₂O₃(0001), along the normal, aimed at a point 0.1 Å from the highest atom of the first element in the host's formula", "what_changes": "the surface's ending or coverage, and with it the atoms at the aim", "about": "These values are gathered from the members' own records, and the series may have further members that aren't given here. A pair of members is compared in the methods that have both. The methods disagree on it if two put it in opposite orders, each by more than any stated margin, and it's otherwise too close to tell if one is within that margin. Signs are counted likewise. A percentage is null where the mean size is within the margin. Agreement between methods doesn't show that they're right.", "quantities": [{"quantity": "the share of its energy that the projectile takes away, in %", "methods_and_checks": ["Each value is from one trajectory of a neutral atom into a slab at rest, by Born–Oppenheimer dynamics in VASP in the functional that is named. It hasn't been checked against measurements. The periodic cells are small, which can change what leaves and the damage. Such cells were tested against much larger ones with Ar, on a learned potential. Where either cell lost an atom off its top, both lost as many in about 70%. The counts of broken bonds differed by 28% of their mean. Bonds are judged by distance."], "members": [{"member": "bare α-Al₂O₃(0001)", "note": "In r²SCAN: The Ar is reflected, and keeps 2.47 eV (4.9% of its energy). Nothing else leaves within 188 fs. No bond is left broken or new.", "r²SCAN": 4.9}, {"member": "hydroxylated α-Al₂O₃(0001), with 15.3 bridging OH per nm²", "note": "In r²SCAN: The Ar is reflected, and keeps 4.31 eV (8.6% of its energy). Nothing else leaves within 305 fs. No bond is left broken or new. Its own record lists a doubt.", "r²SCAN": 8.6}]}, {"quantity": "the projectile's greatest depth beneath the top layer of Al atoms, in Å", "methods_and_checks": ["Each value is from one trajectory of a neutral atom into a slab at rest, by Born–Oppenheimer dynamics in VASP in the functional that is named. It hasn't been checked against measurements. That layer's height is the one above which the slab at rest has about one such atom per 30 Å²."], "members": [{"member": "bare α-Al₂O₃(0001)", "note": "Its highest Al, which is bonded to 3 O, lies 0.0 Å above that layer, and its highest atom of any kind 0.0 Å.", "r²SCAN": -0.89}, {"member": "hydroxylated α-Al₂O₃(0001), with 15.3 bridging OH per nm²", "note": "Its highest Al, which is bonded to 6 O, lies 0.0 Å above that layer, and its highest atom of any kind 1.8 Å. Its own record lists a doubt.", "r²SCAN": -0.98}]}, {"quantity": "the greatest kinetic energy of any of the slab's atoms, in eV", "methods_and_checks": ["Each value is from one trajectory of a neutral atom into a slab at rest, by Born–Oppenheimer dynamics in VASP in the functional that is named. It hasn't been checked against measurements."], "members": [{"member": "bare α-Al₂O₃(0001)", "r²SCAN": 38.52}, {"member": "hydroxylated α-Al₂O₃(0001), with 15.3 bridging OH per nm²", "note": "Its own record lists a doubt.", "r²SCAN": 18.09}]}, {"quantity": "the potential energy at the step with the greatest force on the projectile, in eV", "methods_and_checks": ["Single points in VASP on structures from one r²SCAN trajectory for each member, counted from the slab at rest and the projectile far away. All the methods share those structures, and what an impact leaves is partly chance, so their agreement doesn't make a jump between members a trend. No such energy has been checked against a measurement."], "members": [{"member": "bare α-Al₂O₃(0001)", "r²SCAN": 23.79, "r²SCAN+rVV10": 23.62, "PBEsol": 23.23, "RPBE": 24.52}, {"member": "hydroxylated α-Al₂O₃(0001), with 15.3 bridging OH per nm²", "note": "Its own record lists a doubt.", "r²SCAN": 26.13, "r²SCAN+rVV10": 25.92, "PBEsol": 25.13, "RPBE": 27.06}], "agreement": {"margin": 0.2, "all methods": {"on_each_member's_sign": {"agree": 2, "disagree": 0}, "on_each_pair's_order": {"agree": 1, "disagree": 0}}, "r²SCAN+rVV10 against r²SCAN": {"on_each_member's_sign": {"agree": 2, "disagree": 0}, "on_each_pair's_order": {"agree": 1, "disagree": 0}, "mean_difference": -0.19, "mean_absolute_difference_as_percent_of_the_mean_size": 0.8, "mean_absolute_difference_in_changes_between_members_as_percent_of_their_mean_size": 1.7}, "PBEsol against r²SCAN": {"on_each_member's_sign": {"agree": 2, "disagree": 0}, "on_each_pair's_order": {"agree": 1, "disagree": 0}, "mean_difference": -0.78, "mean_absolute_difference_as_percent_of_the_mean_size": 3.1, "mean_absolute_difference_in_changes_between_members_as_percent_of_their_mean_size": 18.8}, "RPBE against r²SCAN": {"on_each_member's_sign": {"agree": 2, "disagree": 0}, "on_each_pair's_order": {"agree": 1, "disagree": 0}, "mean_difference": 0.83, "mean_absolute_difference_as_percent_of_the_mean_size": 3.3, "mean_absolute_difference_in_changes_between_members_as_percent_of_their_mean_size": 8.5}}}]}